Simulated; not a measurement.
{"material": "P6₃/mcm Ti₅Si₃(10-10) on F-43m ScNiSb(110)", "family": "metals on semiconductors and insulators", "design": {"substrate": "ScNiSb", "film": "Ti5Si3", "fit": 1}, "method": "One abrupt interface between two stoichiometric slabs in vacuum, at 0 K, with the film strained to the substrate. Indices are on the axes of each space group's standard setting. Each crystal was relaxed beforehand in r²SCAN+rVV10 in VASP. The learned potential PET-MAD ranked its faces and endings, and with D3 chose the arrangement, and but for magnetic metals and some other magnets set the film's thinning and inner displacements and each slab's far face, which DFT holds as they are. r²SCAN+rVV10 in our DFT code (PAW, 480 eV, dipole correction) relaxed up to 6 Å on each side of the interface, and the same atoms of each slab alone, for up to three pairs of endings. The values are those of the pair with the highest work of separation less the cost of its two cuts, which is the potential's less what the bare slabs gain in DFT. Band edges are those of the unstrained bulk crystals in HSE06, plus any spin–orbit shift from r²SCAN in VASP, lined up by the atoms' potentials in each slab's middle, and followed to the interface along any field there.", "check_against_measurements": {"summary": "The barriers were compared with published measurements on 249 pairs, whatever face was measured and with a pair's two barriers related by its measured gap, and were 0.45 eV off for electrons and 0.53 for holes (root mean square), with the largest misses on wide gaps. Their differences between two substrates under one metal beat predicting none, though for electrons only narrowly without the gaps of over 5 eV, but those between two metals on one substrate didn't: they were 0.44 eV off against 0.38, though 70% of those measured at 0.2 eV or more had the right sign. The works were compared with those of 62 pairs, mostly from liquid drops on ceramics or glass and then raised by 28% (the median by which the solid metals' calculated surface energies exceed their liquids' measured surface tensions), and were 0.76 J/m² too high on average, most of all on nitrides, SiC and diamond, and their differences were worse than predicting none (1.04 against 0.54 J/m²). The dipole is unchecked. Where two metals' barriers were calculated to differ by 0.65 eV or more, the measured difference was typically a third of that, so a ranking of metals is the calculation's, and may not hold in real contacts. The 25 electron barriers that were calculated at 0.6 eV or less, with 1.5 eV or more for holes, were 0.5 eV too low on average. About a fifth of the library was added after this comparison: most of its magnets, ordered alloys and semimetals, every crystal of over 24 atoms, and those with Pr, Nd or a noble gas. Eleven electron barriers with those metals, seven of them Cr's, were then 0.77 eV off, or 0.43 without Cr on BN, which was 2.2 eV too low. Three more were stopped unfinished.", "properties": {"electron barrier": {"bar": "missed, with an error in a change of substrate of 0.63 eV, against a bar of 0.40 and 1.31 for predicting no change", "least_change_taken_as_resolved": "0.65 eV"}, "hole barrier": {"bar": "missed, with an error in a change of substrate of 0.80 eV, against a bar of 0.40 and 1.71 for predicting no change", "least_change_taken_as_resolved": "0.8 eV"}}, "failed": {"a barrier's change between two metals on one substrate": "an error of 0.44 eV, against a bar of 0.40 and 0.38 for predicting no change", "work of separation": "an error in a change of 1.04 J/m², against a bar of 0.45 and 0.54 for predicting no change"}}, "known_limit": "Against measurements of liquid metals on crystals with a gap, this method's works of separation did worse than predicting no change. They are those of ideal, clean faces, and can be many times the measured ones, above all on diamond, SiC and nitrides. Our DFT code often warns that a k-mesh, which is shifted off Γ, lacks the crystal's symmetry. For 107 bulk crystals with that warning, the HSE06 gaps were within 0.1 eV of VASP's. Its effect on the slabs is untested.", "warnings": ["Nothing tests how far the two crystals would react in time, or whether this interface could be grown. Other faces, endings or oxygen contents can give very different values."], "substrate": {"formula": "ScNiSb", "space_group": "F-43m", "lattice_lengths_A": [6.066, 6.066, 6.066], "face": "(110)", "cells_in_the_ending": 1, "outer_planes_before_relaxing": "ScNiSb, ScNiSb at 2.1 Å", "on_the_relaxed_bare_face": "each element's outermost atom lies at a depth of 0.0 Å for Sb, 0.2 Å for Sc and 0.3 Å for Ni", "hse06_gap_eV": 0.36, "r2scan_rvv10_gap_without_spin_orbit_coupling_eV": 0.35, "spin_orbit_coupling_included": true, "bare_ionisation_energy_eV": 4.02, "bare_electron_affinity_eV": 3.66}, "film": {"formula": "Ti5Si3", "space_group": "P6_3/mcm", "lattice_lengths_A": [7.44, 7.44, 5.104], "face": "(10-10)", "cells_in_the_ending": 1, "outer_planes_before_relaxing": "Ti₂, Ti₂ at 0.5 Å, Si₂ at 0.9 Å, Si₂ at 2.3 Å", "on_the_relaxed_bare_face": "each element's outermost atom lies at a depth of 0.0 Å for Ti and 0.3 Å for Si", "note": "The lattice lengths are the unstrained crystal's, and the bare levels the strained film's.", "bare_work_function_eV": 3.71}, "fit": "2 cells of Ti₅Si₃(10-10) on 3 of ScNiSb(110), with [1-210] along [1-1-2], in 78.1 Å² and 163 atoms; the film is strained by +2.9% and −0.1% in the plane and −0.4% along its normal", "values": {"electron_barrier_eV": 0.32, "hole_barrier_eV": 0.04, "work_of_separation_J_per_m2": 2.96, "shortest_distance_across_A": 2.48, "interface_dipole_eV": -0.27}, "standard_errors": {"work_of_separation_J_per_m2": 0.01, "electron_barrier_eV": 0.12, "hole_barrier_eV": 0.12, "interface_dipole_eV": 0.59, "shortest_distance_across_A": 0.11}, "definitions": {"electron_barrier_eV": "The substrate's conduction edge less the Fermi level.", "hole_barrier_eV": "The Fermi level less the substrate's valence edge.", "work_of_separation_J_per_m2": "The energy to part the interface into two relaxed slabs, with the film still strained.", "shortest_distance_across_A": "The shortest distance between an atom of the substrate and one of the film.", "interface_dipole_eV": "How far joining raises the film's levels against the substrate's, from where a common vacuum level puts them.", "standard_errors": "Rough allowances for tied endings, a field in a slab, charge in r²SCAN's bands or a semimetal's gap on the k-mesh. They aren't statistical, and leave out the method's own error."}, "search": ["the learned potential PET-MAD, with D3's dispersion, relaxed 30 placings of 3 pairs of endings, and has a work of separation of 3.11 J/m² for this one", "ScNiSb ends, before relaxing and in one cell of its face, in ScNiSb, ScNiSb at 2.1 Å", "Ti₅Si₃ ends, before relaxing and in one cell of its face, in Ti₂, Ti₂ at 0.5 Å, Si₂ at 0.9 Å, Si₂ at 2.3 Å"], "other_endings": ["in the same DFT with Ti₅Si₃ ending in Si₂, Ti₂ at 0.4 Å, Ti₂ at 0.9 Å, Ti₂Si₂ at 2.5 Å, which ranks 0.04 J/m² behind: electron barrier 0.09 eV, hole barrier 0.27 eV, dipole +0.91 eV and work of separation 2.98 J/m², with a bare work function of 4.67 eV for Ti₅Si₃ and Si–Ni nearest across (its joined cell's furthest atom, of Ni, moved 0.33 Å)", "in the same DFT with Ti₅Si₃ ending in Ti₂Si₂, Ti₂ at 1.6 Å, Ti₂ at 2.1 Å, Si₂ at 2.5 Å, which ranks 0.65 J/m² behind: electron barrier 0.24 eV, hole barrier 0.12 eV, dipole +0.09 eV and work of separation 2.33 J/m², with a bare work function of 3.99 eV for Ti₅Si₃ and Si–Ni nearest across (its joined cell's furthest atom, of Si, moved 0.31 Å)", "another pair of endings ties with the first, in this ranking or in the potential's alone, so its values could have come first"], "bonding": "shortest distance across 2.48 Å (Ti–Ni, the film's atom first); contacts within 1.17 times their covalent radii and 0.7 Å of both atoms' shortest: Ti–Ni 10.2 per nm² at 2.48–3.15 Å, Ti–Sb 9.0 per nm² at 2.81–3.18 Å, Si–Sc 2.6 per nm² at 2.82–2.97 Å, Ti–Sc 7.7 per nm² at 2.89–3.24 Å", "structure": {"cell_A": [[4.289, 6.066, 0.0], [-8.578, 6.066, 0.0], [0.0, 0.0, 48.0]], "symbols": "Sc Ni Sb Sc Ni Sb Sc Ni Sb Sc Ni Sb Sc Ni Sb Sc Ni Sb Sc Ni Sb Sc Ni Sb Sc Ni Sb Sc Ni Sb Sc Ni Sb Sc Ni Sb Sc Ni Sb Sc Ni Sb Sc Ni Sb Sc Ni Sb Sc Ni Sb Sc Ni Sb Sc Ni Sb Sc Ni Sb Sc Ni Sb Sc Ni Sb Sc Ni Sb Sc Ni Sb Sc Ni Sb Sc Ni Sb Sc Ni Sb Sc Ni Sb Sc Ni Sb Sc Ni Sb Sc Ni Sb Sc Ni Sb Sc Ni Sb Ti Ti Si Si Ti Ti Ti Ti Si Si Si Si Ti Ti Ti Ti Ti Ti Si Si Ti Ti Ti Ti Si Si Si Si Ti Ti Ti Ti Ti Ti Si Si Ti Ti Ti Ti Si Si Si Si Ti Ti Ti Ti Ti Ti Si Si Ti Ti Ti Ti Si Si Si Si Ti Ti Ti Ti", "substrate_atoms": 99, "positions_from_the_learned_potential_A": [[-4.29, 6.03, 6.89], [-2.14, 10.52, 6.99], [-4.29, 9.08, 6.68], [-2.14, 9.09, 8.94], [-4.29, 7.57, 8.98], [-6.43, 6.08, 8.96], [-4.29, 6.07, 11.1], [-2.15, 10.61, 11.1], [-4.29, 9.1, 11.1], [-2.14, 9.1, 13.23], [-4.29, 7.58, 13.23], [-2.14, 6.07, 13.23], [-4.29, 12.13, 15.37], [-6.43, 4.55, 15.37], [-4.29, 9.1, 15.37], [-2.14, 9.1, 17.52], [-4.29, 7.58, 17.52], [-2.14, 6.07, 17.52], [-4.29, 6.07, 19.66], [-2.14, 10.62, 19.66], [-4.29, 9.1, 19.66], [-2.14, 9.1, 21.8], [-4.29, 7.58, 21.8], [-2.14, 6.07, 21.8], [-4.29, 6.07, 23.95], [-2.14, 10.61, 23.94], [-4.28, 9.11, 23.92], [-2.12, 9.08, 26.09], [-4.29, 7.58, 26.02], [-2.13, 6.05, 26.06], [-4.31, 6.1, 28.1], [-2.19, 10.64, 28.31], [-4.29, 9.14, 28.18], [-4.29, 12.1, 6.89], [2.14, 4.45, 6.99], [0.0, 3.01, 6.68], [-6.43, 9.09, 8.94], [-0.0, 1.51, 8.98], [2.14, 6.08, 8.96], [-8.58, 6.07, 11.1], [2.14, 4.55, 11.1], [-0.0, 3.03, 11.1], [-6.43, 9.1, 13.23], [-0.0, 1.52, 13.23], [-6.43, 6.07, 13.23], [-0.0, 6.07, 15.37], [2.14, 4.55, 15.37], [0.0, 3.03, 15.37], [2.14, 3.03, 17.52], [0.0, 1.52, 17.52], [-6.43, 6.07, 17.52], [0.0, 0.0, 19.66], [2.14, 4.55, 19.66], [-0.0, 3.03, 19.66], [-6.43, 9.1, 21.8], [0.0, 1.52, 21.8], [-6.43, 6.07, 21.8], [4.28, 6.07, 23.93], [2.15, 4.55, 23.94], [-0.0, 3.04, 23.92], [-6.4, 9.09, 26.04], [-0.0, 1.51, 25.99], [-6.48, 6.04, 26.08], [0.01, 0.21, 28.31], [2.23, 4.61, 28.31], [0.01, 3.15, 27.97], [0.0, 6.03, 6.89], [-2.14, 4.45, 6.99], [0.0, 9.08, 6.68], [-2.14, 3.03, 8.94], [-0.0, 7.57, 8.98], [-2.15, 6.08, 8.96], [0.0, 6.07, 11.1], [-2.15, 4.55, 11.1], [-4.29, 3.03, 11.1], [-2.14, 3.03, 13.23], [0.0, 7.58, 13.23], [2.14, 6.07, 13.23], [-4.29, 6.07, 15.37], [-2.14, 4.55, 15.37], [0.0, 9.1, 15.37], [-2.14, 3.03, 17.52], [-0.0, 7.58, 17.52], [2.14, 6.07, 17.52], [0.0, 6.07, 19.66], [-2.14, 4.55, 19.66], [-0.0, 9.1, 19.66], [-2.14, 3.03, 21.8], [-0.0, 7.58, 21.8], [2.14, 6.07, 21.8], [0.02, 6.07, 23.95], [-2.15, 4.55, 23.92], [-0.01, 9.1, 23.93], [-2.2, 3.01, 26.04], [-0.0, 7.57, 26.08], [2.16, 6.06, 26.12], [-0.0, 6.05, 28.31], [-2.19, 4.57, 28.19], [0.0, 9.05, 28.29], [0.08, 5.35, 41.24], [-0.08, 0.56, 41.24], [1.57, 7.44, 41.32], [2.73, 4.54, 41.32], [-1.61, 2.95, 39.73], [1.62, 2.96, 39.73], [-4.29, 10.53, 39.19], [2.15, 5.99, 39.19], [0.24, 1.01, 38.82], [-0.23, 4.89, 38.82], [-2.37, 1.87, 37.44], [2.38, 4.03, 37.44], [-6.43, 7.5, 37.06], [0.0, 2.95, 37.06], [3.76, 5.99, 36.54], [0.54, 5.99, 36.54], [-2.11, 2.2, 34.95], [2.15, 3.71, 34.93], [-0.6, 4.36, 34.93], [0.62, 1.54, 34.92], [0.55, 6.01, 33.37], [3.79, 5.96, 33.32], [-6.43, 7.48, 32.76], [0.02, 2.96, 32.76], [2.39, 4.04, 32.43], [-2.34, 1.86, 32.46], [-0.21, 4.93, 31.03], [0.18, 1.02, 30.98], [-4.28, 10.52, 30.66], [2.13, 5.98, 30.71], [1.74, 2.94, 30.17], [-1.76, 2.98, 30.17], [-4.21, 8.38, 41.24], [-4.37, 3.6, 41.24], [-2.72, 10.47, 41.32], [-1.56, 7.57, 41.32], [-5.9, 5.98, 39.73], [-2.67, 5.99, 39.73], [0.0, 7.5, 39.19], [-2.14, 9.02, 39.19], [-4.05, 4.04, 38.82], [-4.52, 7.93, 38.82], [-6.66, 4.91, 37.44], [-1.91, 7.07, 37.44], [-2.14, 4.47, 37.06], [-4.29, 5.99, 37.06], [-0.53, 9.02, 36.54], [-3.75, 9.02, 36.54], [-6.43, 5.22, 34.95], [-2.17, 6.75, 34.96], [-4.93, 7.42, 34.95], [-3.65, 4.56, 34.96], [-3.8, 8.99, 33.33], [-0.53, 8.99, 33.44], [-2.14, 4.48, 32.8], [-4.3, 5.99, 32.89], [-1.95, 7.13, 32.49], [-6.64, 4.79, 32.49], [-4.46, 7.82, 30.95], [-4.15, 4.09, 31.17], [-0.0, 7.56, 30.85], [-2.14, 9.0, 30.45], [-2.56, 5.95, 30.37], [-6.05, 5.93, 30.38]], "relaxed_positions_A": [[-4.29, 6.03, 6.89], [-2.14, 10.52, 6.99], [-4.29, 9.08, 6.68], [-2.14, 9.09, 8.94], [-4.29, 7.57, 8.98], [-6.43, 6.08, 8.96], [-4.29, 6.07, 11.1], [-2.15, 10.61, 11.1], [-4.29, 9.1, 11.1], [-2.14, 9.1, 13.23], [-4.29, 7.58, 13.23], [-2.14, 6.07, 13.23], [-4.29, 12.13, 15.37], [-6.43, 4.55, 15.37], [-4.29, 9.1, 15.37], [-2.14, 9.1, 17.52], [-4.29, 7.58, 17.52], [-2.14, 6.07, 17.52], [-4.29, 6.07, 19.66], [-2.14, 10.62, 19.66], [-4.29, 9.1, 19.66], [-2.14, 9.1, 21.8], [-4.29, 7.58, 21.8], [-2.14, 6.07, 21.8], [-4.29, 6.06, 23.95], [-2.14, 10.61, 23.95], [-4.28, 9.11, 23.93], [-2.12, 9.09, 26.08], [-4.29, 7.58, 26.03], [-2.13, 6.06, 26.08], [-4.33, 6.05, 28.12], [-2.19, 10.66, 28.34], [-4.29, 9.14, 28.16], [-4.29, 12.1, 6.89], [2.14, 4.45, 6.99], [0.0, 3.01, 6.68], [-6.43, 9.09, 8.94], [-0.0, 1.51, 8.98], [2.14, 6.08, 8.96], [-8.58, 6.07, 11.1], [2.14, 4.55, 11.1], [-0.0, 3.03, 11.1], [-6.43, 9.1, 13.23], [0.0, 1.52, 13.23], [-6.43, 6.07, 13.23], [0.0, 6.07, 15.37], [2.14, 4.55, 15.37], [0.0, 3.03, 15.37], [2.14, 3.03, 17.52], [0.0, 1.52, 17.52], [-6.43, 6.07, 17.52], [0.0, 0.0, 19.66], [2.14, 4.55, 19.66], [0.0, 3.03, 19.66], [-6.43, 9.1, 21.8], [0.0, 1.52, 21.8], [-6.43, 6.07, 21.8], [4.28, 6.07, 23.93], [2.15, 4.56, 23.95], [-0.0, 3.04, 23.92], [-6.41, 9.11, 26.04], [0.0, 1.53, 26.01], [-6.47, 6.06, 26.08], [0.01, 0.22, 28.32], [2.25, 4.62, 28.38], [0.03, 3.15, 28.01], [0.0, 6.03, 6.89], [-2.14, 4.45, 6.99], [0.0, 9.08, 6.68], [-2.14, 3.03, 8.94], [-0.0, 7.57, 8.98], [-2.15, 6.08, 8.96], [0.0, 6.07, 11.1], [-2.15, 4.55, 11.1], [-4.29, 3.03, 11.1], [-2.14, 3.03, 13.23], [0.0, 7.58, 13.23], [2.14, 6.07, 13.23], [-4.29, 6.07, 15.37], [-2.14, 4.55, 15.37], [0.0, 9.1, 15.37], [-2.14, 3.03, 17.52], [0.0, 7.58, 17.52], [2.14, 6.07, 17.52], [0.0, 6.07, 19.66], [-2.14, 4.55, 19.66], [0.0, 9.1, 19.66], [-2.14, 3.03, 21.8], [0.0, 7.58, 21.8], [2.14, 6.07, 21.8], [0.01, 6.06, 23.95], [-2.15, 4.55, 23.93], [-0.0, 9.09, 23.94], [-2.19, 3.03, 26.06], [0.0, 7.58, 26.09], [2.16, 6.08, 26.13], [-0.0, 6.06, 28.33], [-2.2, 4.6, 28.26], [-0.0, 9.03, 28.3], [0.09, 5.34, 41.32], [-0.07, 0.56, 41.33], [1.57, 7.43, 41.4], [2.74, 4.53, 41.4], [-1.6, 2.94, 39.81], [1.62, 2.95, 39.81], [-4.28, 10.53, 39.27], [2.15, 5.98, 39.27], [0.24, 1.01, 38.91], [-0.22, 4.89, 38.9], [-2.36, 1.87, 37.52], [2.38, 4.03, 37.52], [-6.43, 7.5, 37.14], [0.01, 2.95, 37.14], [3.76, 5.98, 36.63], [0.55, 5.98, 36.63], [-2.1, 2.19, 35.01], [2.13, 3.7, 35.0], [-0.6, 4.37, 35.0], [0.63, 1.52, 34.99], [0.54, 6.0, 33.42], [3.81, 5.97, 33.37], [-6.43, 7.48, 32.81], [0.03, 2.96, 32.83], [2.39, 4.05, 32.5], [-2.3, 1.83, 32.5], [-0.2, 4.93, 31.07], [0.14, 1.05, 31.01], [-4.29, 10.5, 30.69], [2.14, 5.96, 30.72], [1.73, 2.95, 30.24], [-1.76, 3.03, 30.22], [-4.2, 8.37, 41.32], [-4.36, 3.59, 41.33], [-2.71, 10.47, 41.4], [-1.55, 7.56, 41.4], [-5.89, 5.97, 39.81], [-2.67, 5.99, 39.81], [0.01, 7.5, 39.27], [-2.14, 9.01, 39.27], [-4.05, 4.04, 38.91], [-4.51, 7.92, 38.9], [-6.65, 4.9, 37.52], [-1.91, 7.06, 37.52], [-2.14, 4.46, 37.14], [-4.28, 5.98, 37.14], [-0.53, 9.02, 36.63], [-3.74, 9.01, 36.63], [-6.41, 5.21, 35.02], [-2.17, 6.74, 35.02], [-4.94, 7.44, 35.02], [-3.63, 4.53, 35.03], [-3.8, 8.98, 33.38], [-0.51, 8.99, 33.49], [-2.14, 4.46, 32.84], [-4.29, 5.98, 32.99], [-1.94, 7.13, 32.54], [-6.62, 4.78, 32.55], [-4.44, 7.8, 31.0], [-4.18, 4.12, 31.21], [0.02, 7.59, 30.89], [-2.15, 9.03, 30.46], [-2.54, 5.94, 30.39], [-6.09, 5.92, 30.4]], "largest_force_eV_per_A": 0.031}, "run_times": ["structure search with the learned potential PET-MAD and D3 (163 atoms): 161 s on 16 vCPUs (Intel Xeon).", "r²SCAN+rVV10 potentials and edges of a bulk crystal in our DFT code (3 atoms): 5 s on 16 vCPUs (AMD EPYC).", "HSE06 band edges of a bulk crystal in our DFT code (3 atoms): 17 s on 16 vCPUs (AMD EPYC).", "r²SCAN+rVV10 relaxation of a slab in our DFT code, 7 runs (64 to 163 atoms): 46 to 1,846 s each on 16 vCPUs (Intel Xeon).", "r²SCAN+rVV10 single point of a slab in our DFT code, 7 runs (64 to 163 atoms): 47 to 929 s each on 16 vCPUs (Intel Xeon)."]}